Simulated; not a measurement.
{"film": "amorphous Ga–Zn oxide (Ga:Zn = 2:1)", "defect": "an oxygen vacancy", "series": "Oxygen vacancies in amorphous Ga–Zn oxide (Ga:Zn = 2:1), from site to site", "method": "Plane-wave PAW DFT in our DFT code, at the one k-point (¼, ¼, ¼) and at the film's own fixed lattice. r²SCAN found the structures, with the middle of a smooth cutoff at 330 eV in the searches and then at 540 eV. HSE06, DD-PBE0 and HISS are single points at those structures, at 510 eV. DD-PBE0 has 1/ε∞ = 0.313 of exact exchange, by the film's calculated ε∞, and HISS is a double range-separated hybrid. An even number of electrons was relaxed without spin, and then tested for a lower magnetic state in r²SCAN, but in the hybrids only at saddles with a narrow gap. \"HSE06, relaxed\" is no single point, but has each structure converged again in HSE06. At each charge DFT relaxed starting structures about the site, and for a full shell that stayed there a learned potential proposed more. The lowest form at the site was taken, which needn't be the lowest in the cell. Where hops were searched, it then settled, step by step, into any lower minimum that it reaches with its electrons kept, either over less than 0.2 eV or, if that minimum is no hop away, by a way no higher than its lowest hop. Values are for the settled form unless they say otherwise. A vacancy lies at that O site of the perfect film which is left over when all O are matched to those by the least movement, so it can move while trapped electrons stay on some of the same metals. An ionised one often settles at another site, and its main level then includes that move. Annealing, which wasn't done, would let an ionised one find lower sites and the glass close up further about it, and so raise its levels. A hop moves an O or H by over 1.5 Å to another site, or changes what an H is bonded to. It keeps any trapped electrons at every minimum and saddle on its way, and in r²SCAN has a barrier back of at least 0.15 eV. Its barrier is r²SCAN's highest saddle over the start, with no zero-point energy or correction for images. Where it has several, those within 0.1 eV of that one were tested too, and some lower ones, as where its prefactor is large. Its rate adds the waiting time over any of them that lengthens the wait by a quarter or more in some method. An untested one may still be the slowest. A rate is along that one way, and counts no time in any minimum but the start. A hop's end may fall further. A single hop may be undone, so these aren't the activation energies of diffusion. Climbing-image nudged elastic bands (NEBs) ran towards the likeliest neighbouring minima. A saddle was sought at each hump, and any that converged was relaxed down both sides, until saddles, or NEBs with no hump, joined the two ends, or a few rounds had run. The lowest hops found are given, with each sort of end in turn. Rates are from harmonic transition-state theory with quantum modes and no thermal expansion, times Skodje and Truhlar's tunnelling factor for a parabolic barrier. A prefactor is one saddle's rate divided by exp(−barrier/kT), so it includes the zero-point energy, which the barrier leaves out. Every method's rate has r²SCAN's prefactor, in which any other mode within 15 cm⁻¹ of zero counts as 15. The modes are the whole cell's, at the lower cutoff. Structures and charges are r²SCAN's. In, Ga and Zn count as bonded to O within 2.65, 2.35 and 2.5 Å, and to H within 2.45, 2.2 and 2.25. A bond to O is broken or made if it passes that by 0.15 Å on both sides. Coordinates are in Å from the O, the vacant site, the H or the middle of two H.", "film's_making": "The film is modelled by 8 cubic, periodic and stoichiometric cells of 168 atoms, with no surface and no hydrogen of their own. A learned potential cooled each from a melt, at 10 K/ps from 1,900 to 700 K, at no pressure. r²SCAN relaxed the cells to zero pressure, though a cube keeps a shear stress of about 1 GPa, and aged them: it put a vacancy (neutral, and +2) or a proton at each O, or a hydride beside each metal atom, relaxed, undid that and relaxed again, and kept any form that was over 0.04 eV lower with no O–O or metal–metal bond. A wider search can still find lower ones. A sputtered or ALD film isn't made so, and its structure may differ.", "known_errors": "At 34 sites r²SCAN's search was repeated with twice the effort and another seed. Of their 50 lowest barriers, 37 stayed within 0.05 eV. The rest moved by a median of 24%, and three several-fold, mostly as the defect began in another form. At the full cutoff and with opposite finite differences, 12 hops' r²SCAN prefactors moved by 0.08 of a decade (root mean square; 20%), but the harmonic approximation itself wasn't tested. Converged again in cells eight times as large, in r²SCAN at the lower cutoff, 61 barriers moved by 0.10 eV (root mean square; 12% of their mean), and most where the defect rearranges the film widely. Nine more had saddles whose filled level lay over r²SCAN's conduction edge or within 0.3 eV of it, and at least four of those ionised. Even with their electrons kept at the defect, the nine fell by 25% on average (17% in HSE06 at those structures), and two by over 75%. At the same structures, 31 r²SCAN barriers differed in VASP by 0.05 eV (root mean square; 6%). Against the RPA at the same structures, 36 barriers of defects with H were on average 12% lower in r²SCAN, and 7 to 8% in HSE06 and DD-PBE0, while HISS's scattered by 12%. For 24 of bare vacancies, the root mean square difference was 5% in HSE06 and DD-PBE0, 10% in r²SCAN and 14% in HISS. ", "lab_check": "We found no measured barrier or rate that is known to be this defect's, so these values are unchecked. Models of films' anneals and transistors' drift that were built on like calculations have missed their tests against measurements.", "cell": {"atoms": "Ga48 Zn24 O96", "side_Å": 12.94, "film's_density_g/cm³": 5.08}, "site": "cell 8, site 77 (Ga2Zn), an O that was chosen at random, apart from its cell's others", "charges": [{"charge": "+2", "start": {"vacant_O_site_in_the_perfect_film": {"its_metals_(and_how_many_O_each_has)": "Ga at 1.86 Å (4 O), Ga at 1.87 Å (4 O), Zn at 2.09 Å (4 O)", "Bader_charge_e": -1.31, "electron's_potential_energy_over_the_mean_at_O_eV": 0.04}}, "search": "12 relaxations at neighbouring places, 19 NEBs and 18 saddles", "hops": [{"hop": "the vacancy moves", "saddles_on_the_way": 2, "at_the_highest": "a rearrangement on the way", "film's_change": {"furthest_move": "O by 1.77 Å", "move_over_0.5_Å": "3 O, 3 Ga and 2 Zn", "bonds_broken": "3 Ga–O", "bonds_made": "4 Ga–O and 1 Zn–O"}, "saddle": {"its_unstable_mode_moves_most": "O", "moving_O's_metals": "Ga at 1.84 Å (4 O), Ga at 1.84 Å (4 O)", "atoms_within_3.5_Å_of_the_moving_O_xyz": "O 0.00 0.00 0.00; Ga 1.13 -0.71 1.27; Ga -0.60 1.74 0.15; Ga -2.26 -1.16 -0.46; O -0.95 -2.45 -0.93; O 0.66 0.00 2.91; O 0.82 2.88 -0.19; O -1.03 2.07 1.92; O 1.41 -2.56 1.22; O -2.50 -0.26 -2.03; O -2.23 2.33 -0.53; Ga 1.36 0.53 -3.02; O 0.01 1.67 -2.92", "imaginary_wavenumber_cm⁻¹": 93}, "end": {"metals_about_the_emptied_site": "Ga3"}, "end_over_the_start_eV": {"r²SCAN": -0.42, "HSE06": -0.41, "DD-PBE0": -0.3, "HISS": -0.16, "HSE06, relaxed": -0.4}, "barrier_eV": {"r²SCAN": 0.65, "HSE06": 0.65, "DD-PBE0": 0.71, "HISS": 0.8, "HSE06, relaxed": 0.66}, "barrier's_range_across_methods": {"eV": 0.15, "percent_of_their_mean": 21}, "zero-point_change_eV": -0.03, "rates": {"100 °C": {"prefactor_THz": 8.5, "log10_of_the_rate_per_second": {"r²SCAN": 4.1, "HSE06": 4.2, "DD-PBE0": 3.3, "HISS": 2.2, "HSE06, relaxed": 4.1}, "range_in_decades": 2.0}, "250 °C": {"prefactor_THz": 7.8, "log10_of_the_rate_per_second": {"r²SCAN": 6.6, "HSE06": 6.6, "DD-PBE0": 6.0, "HISS": 5.2, "HSE06, relaxed": 6.6}, "range_in_decades": 1.4}, "400 °C": {"prefactor_THz": 7.4, "log10_of_the_rate_per_second": {"r²SCAN": 8.0, "HSE06": 8.0, "DD-PBE0": 7.5, "HISS": 6.9, "HSE06, relaxed": 8.0}, "range_in_decades": 1.1}}}, {"hop": "the vacancy moves", "saddles_on_the_way": 2, "film's_change": {"furthest_move": "O by 2.46 Å", "move_over_0.5_Å": "7 O, 2 Ga and 3 Zn", "bonds_broken": "3 Ga–O and 1 Zn–O", "bonds_made": "2 Ga–O and 3 Zn–O"}, "saddle": {"its_unstable_mode_moves_most": "O", "moving_O's_metals": "Ga at 1.86 Å (4 O), Zn at 1.95 Å (4 O), Zn at 2.02 Å (3 O)", "atoms_within_3.5_Å_of_the_moving_O_xyz": "O 0.00 0.00 0.00; Ga -1.85 -0.13 -0.04; Zn 1.75 0.86 0.16; Zn 0.20 -2.00 -0.21; O -1.67 -2.01 0.06; O -2.13 0.62 1.64; O 1.98 -2.09 -0.71; Ga -0.88 -0.19 2.86; O 2.24 1.12 -1.72; O 1.87 2.56 1.23; O -3.28 0.53 -1.06", "imaginary_wavenumber_cm⁻¹": 86}, "end": {"metals_about_the_emptied_site": "GaZn2"}, "end_over_the_start_eV": {"r²SCAN": 0.41, "HSE06": 0.41, "DD-PBE0": 0.5, "HISS": 0.59, "HSE06, relaxed": 0.42}, "barrier_eV": {"r²SCAN": 0.96, "HSE06": 0.95, "DD-PBE0": 0.99, "HISS": 1.02, "HSE06, relaxed": 0.96}, "barrier's_range_across_methods": {"eV": 0.07, "percent_of_their_mean": 7}, "zero-point_change_eV": -0.01, "rates": {"100 °C": {"prefactor_THz": 12.0, "log10_of_the_rate_per_second": {"r²SCAN": 0.1, "HSE06": 0.2, "DD-PBE0": -0.3, "HISS": -0.7, "HSE06, relaxed": 0.2}, "range_in_decades": 1.0}, "250 °C": {"prefactor_THz": 12.0, "log10_of_the_rate_per_second": {"r²SCAN": 3.8, "HSE06": 3.9, "DD-PBE0": 3.5, "HISS": 3.2, "HSE06, relaxed": 3.9}, "range_in_decades": 0.7}, "400 °C": {"prefactor_THz": 12.0, "log10_of_the_rate_per_second": {"r²SCAN": 5.9, "HSE06": 6.0, "DD-PBE0": 5.7, "HISS": 5.4, "HSE06, relaxed": 5.9}, "range_in_decades": 0.5}}}, {"hop": "the vacancy moves", "saddles_on_the_way": 1, "film's_change": {"furthest_move": "O by 2.84 Å", "move_over_0.5_Å": "3 O, 3 Ga and 2 Zn", "bonds_broken": "3 Ga–O and 2 Zn–O", "bonds_made": "2 Ga–O and 2 Zn–O"}, "saddle": {"its_unstable_mode_moves_most": "O", "moving_O's_metals": "Ga at 1.78 Å (3 O), Ga at 1.98 Å (4 O)", "atoms_within_3.5_Å_of_the_moving_O_xyz": "O 0.00 0.00 0.00; Ga -0.02 1.43 -1.06; Ga -0.68 -0.04 1.86; Ga -1.28 -1.92 -0.96; O -2.28 0.80 1.51; O -2.37 -1.61 0.42; O -0.03 -1.73 2.35; O 0.16 -2.94 -0.69; O 1.58 2.10 -1.65; Zn 2.89 1.03 -0.68; O -1.38 2.42 -1.63", "imaginary_wavenumber_cm⁻¹": 96}, "end": {"metals_about_the_emptied_site": "Ga2Zn"}, "end_over_the_start_eV": {"r²SCAN": 1.58, "HSE06": 1.62, "DD-PBE0": 1.67, "HISS": 1.7, "HSE06, relaxed": 1.61}, "barrier_eV": {"r²SCAN": 1.93, "HSE06": 2.03, "DD-PBE0": 2.14, "HISS": 2.23, "HSE06, relaxed": 2.04}, "barrier's_range_across_methods": {"eV": 0.31, "percent_of_their_mean": 15}, "zero-point_change_eV": -0.06, "rates": {"100 °C": {"prefactor_THz": 140.0, "log10_of_the_rate_per_second": {"r²SCAN": -11.9, "HSE06": -13.3, "DD-PBE0": -14.7, "HISS": -16.0, "HSE06, relaxed": -13.4}, "range_in_decades": 4.1}, "250 °C": {"prefactor_THz": 120.0, "log10_of_the_rate_per_second": {"r²SCAN": -4.5, "HSE06": -5.5, "DD-PBE0": -6.5, "HISS": -7.4, "HSE06, relaxed": -5.5}, "range_in_decades": 3.0}, "400 °C": {"prefactor_THz": 110.0, "log10_of_the_rate_per_second": {"r²SCAN": -0.4, "HSE06": -1.2, "DD-PBE0": -2.0, "HISS": -2.7, "HSE06, relaxed": -1.2}, "range_in_decades": 2.3}}}]}, {"charge": "0", "start": {"vacant_O_site_in_the_perfect_film": {"its_metals_(and_how_many_O_each_has)": "Ga at 1.86 Å (4 O), Ga at 1.87 Å (4 O), Zn at 2.09 Å (4 O)", "Bader_charge_e": -1.31, "electron's_potential_energy_over_the_mean_at_O_eV": 0.04}, "trapped_electrons": {"of_the_highest_filled_level": "Ga with 3 O has 19% (and gains 0.63 e), Ga with 3 O has 19% (and gains 0.60 e)", "closest_of_those_metals": "Ga–Ga at 2.72 Å, against 3.26 in the perfect film"}}, "search": "13 relaxations at neighbouring places, 22 NEBs and 25 saddles", "ionising": "It can give electrons to the conduction band. In r²SCAN the lowest such way found has its top 0.84 eV over the start. That is only an upper bound, and has no rate, since the band lies well over its true edge at this k-point. That way is lower than any hop that was found at this charge, so in r²SCAN it would probably ionise first.", "hops": [{"hop": "the vacancy moves", "saddles_on_the_way": 4, "film's_change": {"furthest_move": "O by 2.64 Å", "move_over_0.5_Å": "1 O, 2 Zn and 1 Ga", "bonds_broken": "1 Ga–O and 2 Zn–O", "bonds_made": "1 Ga–O and 2 Zn–O"}, "saddle": {"its_unstable_mode_moves_most": "O", "moving_O's_metals": "Ga at 1.81 Å (4 O), Ga at 1.85 Å (3 O)", "atoms_within_3.5_Å_of_the_moving_O_xyz": "O 0.00 0.00 0.00; Ga -1.18 -1.38 0.03; Ga -0.15 1.57 -0.95; Zn 0.57 -0.24 -2.47; O 0.01 -2.70 0.43; O 1.55 2.59 -0.63; O -1.51 2.68 -0.23; O -2.50 -1.30 1.32; Zn 2.74 1.45 0.35; Zn 1.57 -2.84 -0.69; O 1.93 -1.63 -2.19; O -2.26 -2.17 -1.28", "imaginary_wavenumber_cm⁻¹": 130}, "end": {"trapped_electrons": {"of_the_highest_filled_level": "Ga with 3 O has 13% (and gains 0.66 e), Ga with 3 O has 11% (and gains 0.47 e), Zn with 3 O has 8% (and gains 0.20 e)", "closest_of_those_metals": "Ga–Ga at 2.75 Å, against 3.26 in the perfect film"}, "metals_about_the_emptied_site": "Ga2Zn"}, "end_over_the_start_eV": {"r²SCAN": -0.06, "HSE06": -0.05, "DD-PBE0": -0.04, "HISS": -0.02, "HSE06, relaxed": -0.06}, "barrier_eV": {"r²SCAN": 1.86, "HSE06": 2.05, "DD-PBE0": 2.19, "HISS": 2.39, "HSE06, relaxed": 1.93}, "barrier's_range_across_methods": {"eV": 0.53, "percent_of_their_mean": 25}, "zero-point_change_eV": -0.07, "other_saddles_that_slow_it": [{"over_r²SCAN's_highest_eV": {"r²SCAN": -0.32, "HSE06": -0.26, "DD-PBE0": -0.17, "HISS": -0.12}, "imaginary_wavenumber_cm⁻¹": 120, "zero-point_change_eV": -0.07, "prefactor_THz": {"100 °C": 2400.0, "250 °C": 2000.0, "400 °C": 1900.0}}], "rates": {"100 °C": {"prefactor_THz": 47000.0, "log10_of_the_rate_per_second": {"DD-PBE0": -12.9, "HSE06, relaxed": -9.4}, "range_in_decades": 3.5}, "250 °C": {"prefactor_THz": 41000.0, "log10_of_the_rate_per_second": {"DD-PBE0": -4.6, "HSE06, relaxed": -2.0}, "range_in_decades": 2.6}, "400 °C": {"prefactor_THz": 38000.0, "log10_of_the_rate_per_second": {"DD-PBE0": -0.1, "HSE06, relaxed": 2.1}, "range_in_decades": 2.2}}, "notes": ["At the saddle, in r²SCAN, the highest filled level lies over the conduction edge or within 0.3 eV of it, so in a larger cell the band may take its electrons.", "Its prefactor is unusually large, as the modes are much softer at the saddle. The harmonic rate may be too high.", "Its rates count the other saddle given too, while the barrier and the prefactor beside them are those of r²SCAN's highest alone. A height over it is from single points at both saddles, as the search left them, with spin tested only at a narrow gap. Relaxed HSE06 takes HSE06's.", "It has no rate in HSE06 and HISS, where at another of its saddles the highest filled level lies over the conduction edge or within 0.3 eV of it."]}]}], "note_on_the_runs": "A run of rough relaxations has up to four, with the time of all and the steps of the longest.", "run_times": ["rough r²SCAN relaxations of a search, in our DFT code, 7 runs (167 atoms): 67 to 1,795 s each on 4 vCPUs (AMD EPYC, Intel Xeon).", "rough r²SCAN bands, with their saddles and descents, in our DFT code, 40 runs (167 atoms): 237 to 7,408 s each on 4 vCPUs (AMD EPYC, Intel Xeon).", "r²SCAN saddle search and single point, in our DFT code, 5 runs (167 atoms): 520 to 1,124 s each on 8 vCPUs (Intel Xeon).", "single points in HSE06, DD-PBE0, HISS, with the search for lower states, in our DFT code, 8 runs (167 atoms): 847 to 4,171 s each on 16 vCPUs (AMD EPYC, Intel Xeon).", "HSE06 saddle search and single point, in our DFT code, 4 runs (167 atoms): 636 to 5,778 s each on 16 vCPUs (AMD EPYC, Intel Xeon).", "r²SCAN relaxation and single point, in our DFT code, 4 runs (167 atoms): 426 to 594 s each on 8 vCPUs (Intel Xeon).", "HSE06 relaxation and single point, in our DFT code, 4 runs (167 atoms): 365 to 448 s each on 16 vCPUs (AMD EPYC).", "the whole cell's rough r²SCAN force constants, by finite differences, in our DFT code, 6 runs (167 atoms): 3,320 to 9,940 s each on 16 vCPUs (AMD EPYC, Intel Xeon).", "rough r²SCAN bands, with their saddles and descents, in our DFT code (167 atoms): 729 s on 8 vCPUs (AMD EPYC).", "the whole cell's rough r²SCAN force constants, by finite differences, in our DFT code (167 atoms): 169 s on one H100.", "single points in r²SCAN, HSE06, DD-PBE0, HISS, with the search for lower states, in our DFT code, 4 runs (167 atoms): 46 to 270 s each on one H100."]}